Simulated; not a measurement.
{"material": "R-3m Cs₂O(0001) on Pbam Ca₂SnO₄(010)", "family": "junctions of semiconductors and insulators", "design": {"substrate": "Ca2SnO4", "film": "Cs2O", "fit": 1}, "method": "One abrupt interface between two stoichiometric slabs in vacuum, at 0 K, with the film strained to the substrate. Indices are on the axes of each space group's standard setting. Each crystal was relaxed beforehand in r²SCAN+rVV10 in VASP. The learned potential PET-MAD ranked its faces and endings, and with D3 chose the arrangement, and but for magnetic metals and some other magnets set the film's thinning and inner displacements and each slab's far face, which DFT holds as they are. r²SCAN+rVV10 in our DFT code (PAW, 480 eV, dipole correction) relaxed up to 6 Å on each side of the interface, and the same atoms of each slab alone, for up to three pairs of endings. The values are those of the pair with the highest work of separation less the cost of its two cuts, which is the potential's less what the bare slabs gain in DFT. Band edges are those of the unstrained bulk crystals in HSE06, plus any spin–orbit shift from r²SCAN in VASP, lined up by the atoms' potentials in each slab's middle, and followed to the interface along any field there.", "check_against_measurements": {"summary": "The valence offsets were compared with published measurements on 103 pairs, whatever face was measured, and the conduction offsets on 40, many of them derived from measured gaps. They were 0.91 and 0.93 eV off (root mean square). Half of the valence offsets were within 0.38 eV, but 19 missed by over 1 eV, and the worst by 3.9 eV. Sorted afterwards, those with a face that is said to be made neutral by a partly filled plane, or with a warning of a field, did no better than predicting no change, and those with a gap of over 6 eV were about 1.2 eV off. The work and the dipole are unchecked. About a fifth of the library was added after this comparison: most of its magnets, ordered alloys and semimetals, every crystal of over 24 atoms, and those with Pr, Nd or a noble gas.", "properties": {"valence offset": {"bar": "missed, with a mean error in a change of 0.92 eV, against a bar of 0.35 and 1.76 for predicting no change", "least_change_taken_as_resolved": "0.95 eV"}, "conduction offset": {"bar": "missed, with a mean error in a change of 0.70 eV, against a bar of 0.35 and 1.42 for predicting no change", "least_change_taken_as_resolved": "0.95 eV"}}}, "known_limit": "Our DFT code often warns that a k-mesh, which is shifted off Γ, lacks the crystal's symmetry. For 107 bulk crystals with that warning, the HSE06 gaps were within 0.1 eV of VASP's. Its effect on the slabs is untested.", "warnings": ["Nothing tests how far the two crystals would react in time, or whether this interface could be grown. Other faces, endings or oxygen contents can give very different values."], "caution": "Some of these results are doubtful; see the notes after them.", "substrate": {"formula": "Ca2SnO4", "space_group": "Pbam", "lattice_lengths_A": [5.748, 9.68, 3.268], "face": "(010)", "cells_in_the_ending": 1, "outer_planes_before_relaxing": "CaO, CaO at 1.3 Å, O at 2.6 Å", "on_the_relaxed_bare_face": "each element's outermost atom lies at a depth of 0.0 Å for O, 0.0 Å for Ca and 2.9 Å for Sn", "hse06_gap_eV": 4.47, "r2scan_rvv10_gap_without_spin_orbit_coupling_eV": 3.46, "spin_orbit_coupling_included": true, "bare_ionisation_energy_eV": 6.03, "bare_electron_affinity_eV": 1.55}, "film": {"formula": "Cs2O", "space_group": "R-3m", "lattice_lengths_A": [4.155, 4.155, 19.272], "face": "(0001)", "cells_in_the_ending": 1, "outer_planes_before_relaxing": "Cs, O at 1.5 Å", "on_the_relaxed_bare_face": "each element's outermost atom lies at a depth of 0.0 Å for Cs and 1.4 Å for O", "note": "The lattice lengths are the unstrained crystal's, and the bare levels the strained film's.", "hse06_gap_eV": 2.27, "r2scan_rvv10_gap_without_spin_orbit_coupling_eV": 1.58, "spin_orbit_coupling_included": true, "bare_ionisation_energy_eV": 2.23, "bare_electron_affinity_eV": -0.03}, "fit": "7 cells of Cs₂O(0001) on 6 of Ca₂SnO₄(010), with [1-540] along [103], in 112.7 Å² and 231 atoms; the film is strained by +4.6% and +3.0% in the plane and −4.7% along its normal", "values": {"valence_offset_eV": 2.22, "conduction_offset_eV": 0.01, "work_of_separation_J_per_m2": 0.59, "shortest_distance_across_A": 2.26, "interface_dipole_eV": -1.58, "alignment": "between types I and II, as the two conduction edges are nearly level"}, "standard_errors": {}, "definitions": {"valence_offset_eV": "The film's valence edge less the substrate's.", "conduction_offset_eV": "The film's conduction edge less the substrate's.", "work_of_separation_J_per_m2": "The energy to part the interface into two relaxed slabs, with the film still strained.", "shortest_distance_across_A": "The shortest distance between an atom of the substrate and one of the film.", "interface_dipole_eV": "How far joining raises the film's levels against the substrate's, from where a common vacuum level puts them."}, "search": ["the learned potential PET-MAD, with D3's dispersion, relaxed 48 placings of 3 pairs of endings, and has a work of separation of 0.66 J/m² for this one", "Ca₂SnO₄ ends, before relaxing and in one cell of its face, in CaO, CaO at 1.3 Å, O at 2.6 Å", "Cs₂O ends, before relaxing and in one cell of its face, in Cs, O at 1.5 Å"], "other_endings": ["in the same DFT with Ca₂SnO₄ ending in O, Sn at 0.5 Å, O at 1.0 Å, CaO at 2.3 Å, which ranks 0.09 J/m² behind: valence offset +3.02 eV, conduction offset +0.82 eV, dipole −2.65 eV and work of separation 0.50 J/m², with a bare ionisation energy of 7.90 eV for Ca₂SnO₄ and Cs–O nearest across (its joined cell's furthest atom, of O, moved 0.47 Å; less sure, for a field in a slab, next to no gap in the joined cell and states deep in a bare slab's gap)"], "bonding": "shortest distance across 2.26 Å (O–Ca, the film's atom first); contacts within 1.17 times their covalent radii and 0.7 Å of both atoms' shortest: O–Ca 2.7 per nm² at 2.26–2.38 Å, Cs–O 7.1 per nm² at 2.82–3.55 Å, Cs–Ca 4.4 per nm² at 3.38–3.81 Å", "structure": {"cell_A": [[9.804, 5.748, 0.0], [-9.804, 5.748, 0.0], [0.0, 0.0, 50.4]], "symbols": "O Sn O Ca O O Ca O Sn O Ca O O Ca O Sn O Ca O O Ca O Sn O Ca O O Ca O Sn O Ca O O Ca O Sn O Ca O O Ca O Sn O Ca O O Ca O Sn O Ca O O Ca O Sn O Ca O O Ca O Sn O Ca O O Ca O Sn O Ca O O Ca O Sn O Ca O O Ca O Sn O Ca O O Ca O Sn O Ca O O Ca O Sn O Ca O O Ca O Sn O Ca O O Ca O Sn O Ca O O Ca O Sn O Ca O O Ca O Sn O Ca O O Ca O Sn O Ca O O Ca O Sn O Ca O O Ca O Sn O Ca O O Ca O Sn O Ca O O Ca O Sn O Ca O O Ca Cs O Cs Cs O Cs Cs O Cs Cs O Cs Cs O Cs Cs O Cs Cs O Cs Cs O Cs Cs O Cs Cs O Cs Cs O Cs Cs O Cs Cs O Cs Cs O Cs Cs O Cs Cs O Cs Cs O Cs Cs O Cs Cs O Cs Cs O Cs Cs O Cs", "substrate_atoms": 168, "positions_from_the_learned_potential_A": [[-6.54, 6.83, 7.34], [-4.9, 5.71, 7.95], [3.27, 4.42, 8.32], [3.27, 2.47, 9.52], [-4.9, 6.54, 9.78], [4.9, 3.65, 10.79], [3.27, 5.34, 10.98], [-6.54, 7.32, 12.22], [-4.9, 8.62, 12.66], [3.27, 4.18, 13.14], [-6.54, 6.15, 14.42], [-4.9, 7.84, 14.53], [4.9, 4.96, 15.63], [3.27, 3.28, 15.74], [-6.54, 7.05, 17.03], [-4.9, 5.75, 17.5], [3.27, 4.44, 17.98], [3.27, 2.47, 19.26], [-4.9, 6.53, 19.37], [4.91, 3.67, 20.46], [3.27, 5.36, 20.57], [-6.53, 7.35, 21.84], [-4.88, 8.62, 22.3], [3.27, 4.2, 22.78], [-6.53, 6.16, 24.0], [-4.88, 7.9, 24.22], [4.92, 5.04, 25.34], [3.27, 3.56, 25.05], [-3.27, 6.83, 7.34], [-1.63, 5.71, 7.95], [6.54, 4.42, 8.32], [-3.27, 8.22, 9.52], [-1.64, 6.54, 9.78], [-1.64, 9.4, 10.79], [6.53, 5.34, 10.98], [-3.27, 7.32, 12.22], [-1.63, 8.62, 12.66], [6.54, 4.18, 13.14], [-3.27, 6.15, 14.42], [-1.63, 7.84, 14.53], [8.17, 4.96, 15.63], [-3.27, 9.02, 15.74], [-3.27, 7.05, 17.03], [-1.63, 5.75, 17.5], [6.54, 4.44, 17.98], [-3.27, 8.22, 19.26], [-1.63, 6.53, 19.37], [-1.64, 9.41, 20.46], [6.54, 5.36, 20.59], [-3.25, 7.33, 21.88], [-1.6, 8.63, 22.33], [6.56, 4.21, 22.8], [-3.25, 6.14, 24.06], [-1.59, 7.89, 24.26], [8.21, 5.05, 25.44], [-3.21, 9.32, 25.05], [-0.0, 1.08, 7.34], [-8.17, 5.71, 7.95], [0.0, 4.42, 8.32], [-0.0, 2.47, 9.52], [-8.17, 6.54, 9.78], [1.63, 3.65, 10.79], [-0.0, 5.34, 10.98], [-0.0, 1.57, 12.22], [1.63, 2.87, 12.66], [-0.0, 4.18, 13.14], [-0.0, 0.4, 14.42], [1.63, 2.09, 14.53], [1.63, 4.96, 15.63], [-0.0, 3.28, 15.74], [-0.0, 1.31, 17.03], [-8.17, 5.75, 17.5], [-0.0, 4.44, 17.98], [-0.0, 2.47, 19.26], [-8.17, 6.53, 19.37], [1.63, 3.67, 20.46], [-0.01, 5.35, 20.57], [-0.03, 1.59, 21.88], [1.62, 2.87, 22.3], [-0.02, 4.21, 22.8], [-0.04, 0.41, 24.05], [1.62, 2.17, 24.22], [1.65, 5.07, 25.34], [-0.03, 3.61, 25.07], [-0.0, 6.83, 7.34], [1.63, 5.71, 7.95], [0.0, 10.17, 8.32], [-0.0, 8.22, 9.52], [1.63, 6.54, 9.78], [1.63, 9.4, 10.79], [-0.0, 11.09, 10.98], [-0.0, 7.32, 12.22], [1.63, 8.62, 12.66], [-0.0, 9.93, 13.14], [-0.0, 6.15, 14.42], [1.63, 7.84, 14.53], [-8.17, 4.96, 15.63], [-0.0, 9.02, 15.74], [-0.0, 7.05, 17.03], [1.63, 5.75, 17.5], [-0.0, 10.19, 17.98], [-0.0, 8.22, 19.26], [1.63, 6.53, 19.37], [1.63, 9.4, 20.45], [-0.0, 11.09, 20.56], [0.01, 7.32, 21.87], [1.64, 8.66, 22.33], [-0.01, 9.95, 22.75], [0.01, 6.25, 24.05], [1.64, 7.9, 24.21], [-8.17, 5.14, 25.1], [0.16, 9.26, 25.42], [3.27, 6.83, 7.34], [4.9, 5.71, 7.95], [-6.54, 4.42, 8.32], [3.27, 8.22, 9.52], [4.9, 6.54, 9.78], [-4.9, 3.65, 10.79], [-6.54, 5.34, 10.98], [3.27, 7.32, 12.22], [4.9, 8.62, 12.66], [-6.54, 4.18, 13.14], [3.27, 6.15, 14.42], [4.9, 7.84, 14.53], [-4.9, 4.96, 15.63], [3.27, 9.02, 15.74], [3.27, 7.05, 17.03], [4.9, 5.75, 17.5], [-6.54, 4.44, 17.98], [3.27, 8.22, 19.26], [4.9, 6.53, 19.37], [-4.89, 3.64, 20.48], [-6.53, 5.33, 20.55], [3.28, 7.33, 21.89], [-4.91, 2.91, 22.38], [-6.53, 4.21, 22.73], [3.26, 6.25, 24.05], [4.86, 7.92, 24.32], [-4.95, 5.14, 25.26], [3.16, 9.31, 25.47], [6.54, 6.83, 7.34], [8.17, 5.71, 7.95], [-3.27, 4.42, 8.32], [-3.27, 2.47, 9.52], [8.17, 6.54, 9.78], [-1.64, 3.65, 10.79], [-3.27, 5.34, 10.98], [6.54, 7.32, 12.22], [-1.63, 2.87, 12.66], [-3.27, 4.18, 13.14], [6.54, 6.15, 14.42], [-1.63, 2.09, 14.53], [-1.63, 4.96, 15.63], [-3.27, 3.28, 15.74], [6.54, 7.05, 17.03], [8.17, 5.75, 17.5], [-3.27, 4.44, 17.98], [-3.27, 2.47, 19.26], [8.17, 6.53, 19.37], [-1.64, 3.65, 20.48], [-3.27, 5.33, 20.56], [6.52, 7.32, 21.94], [-1.67, 2.89, 22.35], [-3.27, 4.21, 22.78], [6.54, 6.27, 24.17], [-1.66, 2.18, 24.3], [-1.64, 5.11, 25.41], [-3.4, 3.56, 25.52], [4.79, 4.9, 43.06], [-2.68, 9.82, 41.56], [-4.54, 8.19, 40.16], [-2.7, 9.85, 36.97], [-4.56, 8.21, 35.52], [-2.23, 7.39, 34.07], [-4.48, 8.11, 31.11], [-1.95, 7.53, 29.95], [7.1, 4.28, 28.35], [0.59, 4.08, 43.06], [2.92, 3.25, 41.56], [1.06, 1.62, 40.16], [2.91, 3.28, 36.97], [1.04, 1.64, 35.52], [-6.43, 6.56, 34.07], [1.04, 1.58, 31.11], [-6.32, 6.5, 29.74], [2.95, 3.29, 28.43], [1.99, 8.18, 43.06], [4.32, 7.36, 41.56], [2.46, 5.72, 40.16], [4.31, 7.38, 36.97], [2.45, 5.74, 35.52], [4.77, 4.92, 34.07], [2.27, 5.91, 30.93], [4.58, 4.94, 30.03], [4.12, 6.69, 27.5], [-3.61, 3.26, 43.06], [-1.28, 2.43, 41.56], [6.66, 6.54, 40.16], [-1.29, 2.46, 36.97], [6.65, 6.56, 35.52], [8.97, 5.74, 34.07], [6.33, 6.77, 30.95], [8.65, 5.89, 30.01], [-1.34, 2.3, 28.05], [-2.21, 7.36, 43.06], [0.12, 6.54, 41.56], [-1.74, 4.9, 40.16], [0.11, 6.56, 36.97], [-1.76, 4.92, 35.52], [0.57, 4.1, 34.07], [-1.81, 4.99, 30.73], [0.65, 4.1, 29.88], [0.09, 6.36, 27.69], [8.99, 5.72, 43.06], [-8.28, 4.89, 41.56], [-0.34, 9.01, 40.16], [-8.3, 4.92, 36.97], [-0.36, 9.03, 35.52], [1.97, 8.21, 34.07], [-0.05, 9.19, 30.66], [1.69, 8.75, 27.24], [-8.45, 5.68, 27.83], [-6.41, 6.54, 43.06], [-4.08, 5.72, 41.56], [-5.95, 4.08, 40.16], [-4.1, 5.74, 36.97], [-5.96, 4.1, 35.52], [-3.63, 3.28, 34.07], [-5.96, 3.85, 29.66], [-3.87, 3.18, 27.74], [-3.95, 6.18, 27.73]], "relaxed_positions_A": [[-6.54, 6.83, 7.34], [-4.9, 5.71, 7.95], [3.27, 4.42, 8.32], [3.27, 2.47, 9.52], [-4.9, 6.54, 9.78], [4.9, 3.65, 10.79], [3.27, 5.34, 10.98], [-6.54, 7.32, 12.22], [-4.9, 8.62, 12.66], [3.27, 4.18, 13.14], [-6.54, 6.15, 14.42], [-4.9, 7.84, 14.53], [4.9, 4.96, 15.63], [3.27, 3.28, 15.74], [-6.54, 7.05, 17.03], [-4.9, 5.75, 17.5], [3.27, 4.44, 17.98], [3.27, 2.47, 19.26], [-4.9, 6.53, 19.37], [4.91, 3.67, 20.46], [3.27, 5.36, 20.58], [-6.53, 7.34, 21.83], [-4.88, 8.62, 22.3], [3.27, 4.19, 22.78], [-6.53, 6.15, 24.01], [-4.88, 7.9, 24.22], [4.92, 5.04, 25.31], [3.27, 3.56, 25.05], [-3.27, 6.83, 7.34], [-1.63, 5.71, 7.95], [6.54, 4.42, 8.32], [-3.27, 8.22, 9.52], [-1.64, 6.54, 9.78], [-1.64, 9.4, 10.79], [6.53, 5.34, 10.98], [-3.27, 7.32, 12.22], [-1.63, 8.62, 12.66], [6.54, 4.18, 13.14], [-3.27, 6.15, 14.42], [-1.63, 7.84, 14.53], [8.17, 4.96, 15.63], [-3.27, 9.02, 15.74], [-3.27, 7.05, 17.03], [-1.63, 5.75, 17.5], [6.54, 4.44, 17.98], [-3.27, 8.22, 19.26], [-1.63, 6.53, 19.37], [-1.64, 9.4, 20.45], [6.54, 5.36, 20.6], [-3.25, 7.33, 21.86], [-1.6, 8.63, 22.33], [6.56, 4.2, 22.8], [-3.25, 6.12, 24.07], [-1.6, 7.89, 24.25], [8.21, 5.05, 25.41], [-3.21, 9.31, 25.07], [-0.0, 1.08, 7.34], [-8.17, 5.71, 7.95], [0.0, 4.42, 8.32], [-0.0, 2.47, 9.52], [-8.17, 6.54, 9.78], [1.63, 3.65, 10.79], [-0.0, 5.34, 10.98], [0.0, 1.57, 12.22], [1.63, 2.87, 12.66], [0.0, 4.18, 13.14], [0.0, 0.4, 14.42], [1.63, 2.09, 14.53], [1.63, 4.96, 15.63], [0.0, 3.28, 15.74], [0.0, 1.31, 17.03], [-8.17, 5.75, 17.5], [0.0, 4.44, 17.98], [0.0, 2.47, 19.26], [-8.17, 6.53, 19.37], [1.63, 3.67, 20.46], [-0.01, 5.35, 20.57], [-0.02, 1.59, 21.87], [1.62, 2.87, 22.3], [-0.01, 4.2, 22.79], [-0.04, 0.39, 24.06], [1.62, 2.16, 24.22], [1.65, 5.06, 25.31], [-0.03, 3.59, 25.09], [-0.0, 6.83, 7.34], [1.63, 5.71, 7.95], [0.0, 10.17, 8.32], [-0.0, 8.22, 9.52], [1.63, 6.54, 9.78], [1.63, 9.4, 10.79], [-0.0, 11.09, 10.98], [0.0, 7.32, 12.22], [1.63, 8.62, 12.66], [0.0, 9.93, 13.14], [0.0, 6.15, 14.42], [1.63, 7.84, 14.53], [-8.17, 4.96, 15.63], [0.0, 9.02, 15.74], [0.0, 7.05, 17.03], [1.63, 5.75, 17.5], [0.0, 10.19, 17.98], [0.0, 8.22, 19.26], [1.63, 6.53, 19.37], [1.63, 9.4, 20.44], [-0.0, 11.09, 20.56], [0.01, 7.32, 21.86], [1.64, 8.66, 22.33], [-0.01, 9.95, 22.73], [0.01, 6.24, 24.06], [1.64, 7.9, 24.2], [-8.17, 5.14, 25.12], [0.18, 9.24, 25.45], [3.27, 6.83, 7.34], [4.9, 5.71, 7.95], [-6.54, 4.42, 8.32], [3.27, 8.22, 9.52], [4.9, 6.54, 9.78], [-4.9, 3.65, 10.79], [-6.54, 5.34, 10.98], [3.27, 7.32, 12.22], [4.9, 8.62, 12.66], [-6.54, 4.18, 13.14], [3.27, 6.15, 14.42], [4.9, 7.84, 14.53], [-4.9, 4.96, 15.63], [3.27, 9.02, 15.74], [3.27, 7.05, 17.03], [4.9, 5.75, 17.5], [-6.54, 4.44, 17.98], [3.27, 8.22, 19.26], [4.9, 6.53, 19.37], [-4.89, 3.64, 20.47], [-6.53, 5.33, 20.55], [3.28, 7.33, 21.88], [-4.91, 2.91, 22.38], [-6.53, 4.21, 22.72], [3.26, 6.25, 24.06], [4.87, 7.92, 24.3], [-4.95, 5.13, 25.25], [3.17, 9.3, 25.51], [6.54, 6.83, 7.34], [8.17, 5.71, 7.95], [-3.27, 4.42, 8.32], [-3.27, 2.47, 9.52], [8.17, 6.54, 9.78], [-1.64, 3.65, 10.79], [-3.27, 5.34, 10.98], [6.54, 7.32, 12.22], [-1.63, 2.87, 12.66], [-3.27, 4.18, 13.14], [6.54, 6.15, 14.42], [-1.63, 2.09, 14.53], [-1.63, 4.96, 15.63], [-3.27, 3.28, 15.74], [6.54, 7.05, 17.03], [8.17, 5.75, 17.5], [-3.27, 4.44, 17.98], [-3.27, 2.47, 19.26], [8.17, 6.53, 19.37], [-1.63, 3.65, 20.47], [-3.27, 5.33, 20.57], [6.52, 7.32, 21.93], [-1.67, 2.89, 22.35], [-3.27, 4.21, 22.76], [6.54, 6.26, 24.17], [-1.65, 2.17, 24.28], [-1.63, 5.1, 25.38], [-3.4, 3.55, 25.56], [4.78, 4.91, 43.12], [-2.7, 9.83, 41.62], [-4.56, 8.19, 40.22], [-2.71, 9.86, 37.03], [-4.58, 8.21, 35.58], [-2.25, 7.39, 34.13], [-4.48, 8.11, 31.1], [-1.95, 7.51, 29.87], [7.1, 4.28, 28.36], [0.57, 4.08, 43.12], [2.9, 3.26, 41.62], [1.04, 1.63, 40.22], [2.89, 3.29, 37.03], [1.03, 1.65, 35.58], [-6.45, 6.57, 34.13], [1.03, 1.59, 31.13], [-6.31, 6.49, 29.69], [2.92, 3.27, 28.4], [1.97, 8.19, 43.12], [4.3, 7.37, 41.62], [2.44, 5.73, 40.22], [4.29, 7.39, 37.03], [2.43, 5.75, 35.58], [4.76, 4.93, 34.13], [2.26, 5.84, 31.0], [4.56, 4.92, 29.98], [4.09, 6.67, 27.54], [-3.63, 3.26, 43.12], [-1.3, 2.44, 41.62], [6.64, 6.55, 40.22], [-1.31, 2.47, 37.03], [6.63, 6.57, 35.58], [8.96, 5.75, 34.13], [6.31, 6.73, 30.99], [8.64, 5.87, 30.02], [-1.32, 2.28, 28.12], [-2.23, 7.37, 43.12], [0.1, 6.55, 41.62], [-1.76, 4.91, 40.22], [0.09, 6.57, 37.03], [-1.77, 4.93, 35.58], [0.55, 4.11, 34.13], [-1.83, 5.0, 30.74], [0.62, 4.08, 29.84], [0.07, 6.33, 27.73], [8.98, 5.73, 43.12], [-8.3, 4.9, 41.62], [-0.36, 9.02, 40.22], [-8.32, 4.93, 37.03], [-0.37, 9.04, 35.58], [1.95, 8.22, 34.13], [-0.06, 9.16, 30.68], [1.69, 8.73, 27.21], [-8.47, 5.64, 27.88], [-6.43, 6.55, 43.12], [-4.1, 5.72, 41.62], [-5.96, 4.09, 40.22], [-4.11, 5.75, 37.03], [-5.98, 4.11, 35.58], [-3.65, 3.29, 34.13], [-5.93, 3.84, 29.71], [-3.89, 3.17, 27.73], [-3.98, 6.22, 27.75]], "largest_force_eV_per_A": 0.011}, "notes_on_the_results": {"warnings": ["Alone, the slab of Cs₂O has states deep in its gap, as a face that isn't fully reconstructed does. Its bare levels, the dipole and the work may therefore be far from a real surface's, and so may the line-up where the crystals hardly bond.", "The joined cell has rearranged, moving an atom of O in Cs₂O by 2.3 Å, and another search could end elsewhere."]}, "run_times": ["structure search with the learned potential PET-MAD and D3 (231 atoms): 500 s on 16 vCPUs (Intel Xeon).", "r²SCAN+rVV10 potentials and edges of a bulk crystal in our DFT code, 2 runs (3 to 14 atoms): 3 to 17 s each on 16 vCPUs (AMD EPYC, Intel Xeon).", "HSE06 band edges of a bulk crystal in our DFT code, 2 runs (3 to 14 atoms): 13 s each on 16 vCPUs (AMD EPYC, Intel Xeon).", "r²SCAN+rVV10 relaxation of a slab in our DFT code, 5 runs (63 to 231 atoms): 71 to 1,524 s each on 16 vCPUs (AMD EPYC, Intel Xeon).", "r²SCAN+rVV10 single point of a slab in our DFT code, 5 runs (63 to 231 atoms): 31 to 281 s each on 16 vCPUs (AMD EPYC, Intel Xeon)."]}